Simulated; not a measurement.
{"series": "Adsorption of O2 on amorphous Al₂O₃", "what_changes": "how the surface is ended", "about": "These values are gathered from the members' own records, and the series may have further members that aren't given here. A pair of members is compared in the methods that have both. The methods disagree on it if two put it in opposite orders, each by more than any stated margin, and it's otherwise too close to tell if one is within that margin. Signs are counted likewise. A percentage is null where the mean size is within the margin. Agreement between methods doesn't show that they're right.", "quantities": [{"quantity": "adsorption energy, in eV", "methods_and_checks": ["Plane-wave PAW DFT, with one adsorbate in a periodic slab's cell. A learned potential proposed the poses, r²SCAN+rVV10 relaxed the best, and the other functionals took its lowest structure, which they relaxed again on metals and left as it was elsewhere, so another form may be lower in them. Each value is for the lowest structure found in which the adsorbate stays whole, counted from the clean slab and the free adsorbate, and is negative for binding. A member that reacted in every start, or in effect in its lowest structure, is missing. Reactions weren't searched for and no barrier was calculated, so a member with no remark on a lower product may be only metastable too. Members can also differ in their cell, as each one's coverage shows, and unlike surfaces in their slab's thickness and in how fully they're ended."], "members": [{"member": "bare amorphous Al₂O₃", "note": "0.9 per nm²; O bonded to the surface's Al at 2.23 Å; its class is unchecked against measurements. ", "r²SCAN+rVV10": -0.26, "rev-vdW-DF2": -0.22, "RPBE-D3": -0.15, "HSE06-D3": -0.15, "ωB97M-V": -0.18}, {"member": "amorphous Al₂O₃ with 7.2 F per nm²", "note": "0.9 per nm²; O partly bonded to the surface's Al at 2.35 Å; counted from a metastable form of the clean slab; its class is unchecked against measurements", "r²SCAN+rVV10": -0.28, "rev-vdW-DF2": -0.19, "RPBE-D3": -0.14, "HSE06-D3": -0.19, "ωB97M-V": -0.25}, {"member": "amorphous Al₂O₃ with 7.2 OH per nm²", "note": "0.9 per nm²; no bond to the surface, reaching below the outermost atoms; counted from a metastable form of the clean slab; its class is unchecked against measurements", "r²SCAN+rVV10": -0.22, "rev-vdW-DF2": -0.13, "RPBE-D3": -0.1, "HSE06-D3": -0.12, "ωB97M-V": -0.2}], "agreement": {"margin": 0.05, "all methods": {"on_each_member's_sign": {"agree": 3, "disagree": 0}, "on_each_pair's_order": {"agree": 0, "disagree": 0, "too_close_to_tell": 3}}, "rev-vdW-DF2 against r²SCAN+rVV10": {"on_each_member's_sign": {"agree": 3, "disagree": 0}, "on_each_pair's_order": {"agree": 1, "disagree": 0, "too_close_to_tell": 2}, "mean_difference": 0.0733, "mean_absolute_difference_as_percent_of_the_mean_size": 28.9, "mean_absolute_difference_in_changes_between_members_as_percent_of_their_mean_size": null}, "RPBE-D3 against r²SCAN+rVV10": {"on_each_member's_sign": {"agree": 3, "disagree": 0}, "on_each_pair's_order": {"agree": 0, "disagree": 0, "too_close_to_tell": 3}, "mean_difference": 0.123, "mean_absolute_difference_as_percent_of_the_mean_size": 48.7, "mean_absolute_difference_in_changes_between_members_as_percent_of_their_mean_size": null}, "HSE06-D3 against r²SCAN+rVV10": {"on_each_member's_sign": {"agree": 3, "disagree": 0}, "on_each_pair's_order": {"agree": 1, "disagree": 0, "too_close_to_tell": 2}, "mean_difference": 0.1, "mean_absolute_difference_as_percent_of_the_mean_size": 39.5, "mean_absolute_difference_in_changes_between_members_as_percent_of_their_mean_size": null}, "ωB97M-V against r²SCAN+rVV10": {"on_each_member's_sign": {"agree": 3, "disagree": 0}, "on_each_pair's_order": {"agree": 0, "disagree": 0, "too_close_to_tell": 3}, "mean_difference": 0.0433, "mean_absolute_difference_as_percent_of_the_mean_size": 17.1, "mean_absolute_difference_in_changes_between_members_as_percent_of_their_mean_size": null}}}]}